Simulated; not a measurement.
{"series": "Ordered monolayers: R = dodecyl; bare tetragonal SrTiO₃(001), TiO₂-ended; 2.20 molecules per nm²", "what_changes": "the head", "about": "These values are gathered from the members' own records, and the series may have further members that aren't given here. A pair of members is compared in the methods that have both. The methods disagree on it if two put it in opposite orders, each by more than any stated margin, and it's otherwise too close to tell if one is within that margin. Signs are counted likewise. A percentage is null where the mean size is within the margin. Agreement between methods doesn't show that they're right.", "quantities": [{"quantity": "the energy of the equation, per molecule, in eV", "methods_and_checks": ["Plane-wave PAW DFT in VASP 6.6.1, at 0 K with no vibrations. rev-vdW-DF2 relaxed the structures, and r²SCAN+rVV10, optB88-vdW and BEEF-vdW are single points on those. These calculations missed our marks against measured monolayers, as their changes of work function are off by 69 to 87%, mostly too negative, and their energies are unchecked. A second, harder search of 55 random layers found a packing over 0.1 eV lower for 3 of them, by up to 0.3 eV (16%). It moved their changes of work function, which depend strongly on the packing, by about 0.14 eV (12%) on average, and by up to 1.6 eV."], "members": [{"member": "R–PO(OH)₂ → RPO₃H* + H*", "rev-vdW-DF2": -3.79, "r²SCAN+rVV10": -4.14, "optB88-vdW": -4.31, "BEEF-vdW": -3.34}, {"member": "R–SO₃H → RSO₃* + H*", "rev-vdW-DF2": -3.48, "r²SCAN+rVV10": -3.8, "optB88-vdW": -4.0, "BEEF-vdW": -3.05}], "agreement": {"margin": 0.1, "all methods": {"on_each_member's_sign": {"agree": 2, "disagree": 0}, "on_each_pair's_order": {"agree": 1, "disagree": 0}}, "r²SCAN+rVV10 against rev-vdW-DF2": {"on_each_member's_sign": {"agree": 2, "disagree": 0}, "on_each_pair's_order": {"agree": 1, "disagree": 0}, "mean_difference": -0.335, "mean_absolute_difference_as_percent_of_the_mean_size": 9.2, "mean_absolute_difference_in_changes_between_members_as_percent_of_their_mean_size": 9.7}, "optB88-vdW against rev-vdW-DF2": {"on_each_member's_sign": {"agree": 2, "disagree": 0}, "on_each_pair's_order": {"agree": 1, "disagree": 0}, "mean_difference": -0.52, "mean_absolute_difference_as_percent_of_the_mean_size": 14.3, "mean_absolute_difference_in_changes_between_members_as_percent_of_their_mean_size": 0.0}, "BEEF-vdW against rev-vdW-DF2": {"on_each_member's_sign": {"agree": 2, "disagree": 0}, "on_each_pair's_order": {"agree": 1, "disagree": 0}, "mean_difference": 0.44, "mean_absolute_difference_as_percent_of_the_mean_size": 12.1, "mean_absolute_difference_in_changes_between_members_as_percent_of_their_mean_size": 6.5}}}, {"quantity": "the change of work function, in eV", "methods_and_checks": ["Plane-wave PAW DFT in VASP 6.6.1, at 0 K with no vibrations. rev-vdW-DF2 relaxed the structures, and r²SCAN+rVV10, optB88-vdW and BEEF-vdW are single points on those. These calculations missed our marks against measured monolayers, as their changes of work function are off by 69 to 87%, mostly too negative, and their energies are unchecked. A second, harder search of 55 random layers found a packing over 0.1 eV lower for 3 of them, by up to 0.3 eV (16%). It moved their changes of work function, which depend strongly on the packing, by about 0.14 eV (12%) on average, and by up to 1.6 eV."], "members": [{"member": "R–PO(OH)₂ → RPO₃H* + H*", "rev-vdW-DF2": -0.67, "r²SCAN+rVV10": -0.62, "optB88-vdW": -0.67, "BEEF-vdW": -0.63}, {"member": "R–SO₃H → RSO₃* + H*", "rev-vdW-DF2": 0.49, "r²SCAN+rVV10": 0.57, "optB88-vdW": 0.5, "BEEF-vdW": 0.56}], "agreement": {"margin": 0.3, "all methods": {"on_each_member's_sign": {"agree": 2, "disagree": 0}, "on_each_pair's_order": {"agree": 1, "disagree": 0}}, "r²SCAN+rVV10 against rev-vdW-DF2": {"on_each_member's_sign": {"agree": 2, "disagree": 0}, "on_each_pair's_order": {"agree": 1, "disagree": 0}, "mean_difference": 0.065, "mean_absolute_difference_as_percent_of_the_mean_size": 11.2, "mean_absolute_difference_in_changes_between_members_as_percent_of_their_mean_size": 2.6}, "optB88-vdW against rev-vdW-DF2": {"on_each_member's_sign": {"agree": 2, "disagree": 0}, "on_each_pair's_order": {"agree": 1, "disagree": 0}, "mean_difference": 0.005, "mean_absolute_difference_as_percent_of_the_mean_size": 0.9, "mean_absolute_difference_in_changes_between_members_as_percent_of_their_mean_size": 0.9}, "BEEF-vdW against rev-vdW-DF2": {"on_each_member's_sign": {"agree": 2, "disagree": 0}, "on_each_pair's_order": {"agree": 1, "disagree": 0}, "mean_difference": 0.055, "mean_absolute_difference_as_percent_of_the_mean_size": 9.5, "mean_absolute_difference_in_changes_between_members_as_percent_of_their_mean_size": 2.6}}}]}